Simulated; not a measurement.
{"film": "amorphous InGaZnO₄ of low density (5.53 g/cm³)", "defect": "one added Cl", "series": "Added Cl atoms in amorphous InGaZnO₄ of low density (5.53 g/cm³), from site to site", "method": "Plane-wave PAW DFT in our DFT code, at the one k-point (¼, ¼, ¼) and at the film's own fixed lattice. r²SCAN found the structures, with the middle of a smooth cutoff at 330 eV in the searches and then at 540 eV. HSE06, DD-PBE0 and HISS are single points at those structures, at 510 eV. DD-PBE0 has 1/ε∞ = 0.292 of exact exchange, by the film's calculated ε∞, and HISS is a double range-separated hybrid. An even number of electrons was relaxed without spin, and then tested for a lower magnetic state in r²SCAN, but not in the hybrids. \"HSE06, relaxed\" is no single point, but has each structure converged again in HSE06. At each charge DFT relaxed starting structures about the site. Where a first round of those gave a form of the wanted sort, with an even number of electrons, a learned potential proposed more. The lowest form of that sort was taken, which needn't be the lowest in the cell. Where hops were searched, it then settled, step by step, into any lower minimum that it reaches with its charge kept, either over less than 0.2 eV or, if that minimum is no hop away, by a way no higher than its lowest hop. The film wasn't annealed about it. Only the ion Cl⁻ was searched, between the film's atoms or in the place of an O that it pushes out. The first starts lay within about 3.5 Å of the chosen O, and were followed wherever they relaxed to. A hop moves the defect by over 1.5 Å, or changes which anions are bonded to each other. It keeps its charge all the way, and in r²SCAN has a barrier back of at least 0.15 eV. Ways on which the charge leaves for a band weren't aimed at, and don't count. A move of under 2.5 Å counts only if the ion both loses a metal and gains one. Changing places with an O was hardly searched. A hop may only cross the void that it's in, and leaving that can take several times as much, so the lowest doesn't show how mobile it is. A hop's barrier is r²SCAN's highest saddle over the start, with no zero-point energy or correction for images. Where it has several, those within 0.1 eV of that one were tested too, and some lower ones, as where its prefactor is large. Its rate adds the waiting time over any of them that lengthens the wait by a quarter or more in some method. An untested one may still be the slowest. A rate is along that one way, and counts no time in any minimum but the start. A hop's end may fall further. A single hop may be undone, so these aren't the activation energies of diffusion. Climbing-image nudged elastic bands (NEBs) ran towards the likeliest neighbouring minima. A saddle was sought at each hump, and any that converged was relaxed down both sides, until saddles, or NEBs with no hump, joined the two ends, or a few rounds had run. The lowest hops found are given, with each sort of end in turn. Rates are from harmonic transition-state theory with quantum modes and no thermal expansion, times Skodje and Truhlar's tunnelling factor for a parabolic barrier. A prefactor is one saddle's rate divided by exp(−barrier/kT), so it includes the zero-point energy, which the barrier leaves out. Every method's rate has r²SCAN's prefactor, in which any other mode within 15 cm⁻¹ of zero counts as 15. The modes are the whole cell's, at the lower cutoff. Structures and charges are r²SCAN's. A way that was still unjoined after a few rounds of NEBs was dropped, unless those put it under every joined hop, in which case more were run. In, Ga and Zn count as bonded to O, F or N within 2.65, 2.35 and 2.5 Å, and to Cl within 0.35 more. Two anions are bonded within 2.1 Å, or 2.3 with Cl. A metal's count of O leaves out an added O₂. Its bond to O is broken or made if it passes that length by 0.15 Å on both sides.", "film's_making": "The film is modelled by 8 cubic, periodic and stoichiometric cells of 168 atoms, with no surface and no hydrogen of their own. A learned potential cooled each from a melt, at 10 K/ps from 1,900 to 700 K, in a swollen box that it then released, which left it less dense, with wider voids. r²SCAN relaxed the cells to zero pressure, though a cube keeps a shear stress of about 1 GPa, and aged them: it put a vacancy (neutral, and +2) or a proton at each O, or a hydride beside each metal atom, relaxed, undid that and relaxed again, and kept any form that was over 0.04 eV lower with no O–O or metal–metal bond. A wider search can still find lower ones. A sputtered or ALD film isn't made so, and its structure may differ.", "known_errors": "At 14 sites of seven such defects in two compositions, r²SCAN's search was repeated with about twice the starts and paths. Two, of F and Cl in an O's place, found lower starts and hadn't ended. Of the others' 14 lowest barriers, eight stayed within 0.05 eV, and six fell, by 3 to 23%, so a lower hop is often missed. Converged again in cells four times as large, in r²SCAN at the lower cutoff, 13 barriers moved by 0.06 eV (root mean square; 4% of their mean), and one of them by about 20%. Another, which moves 26 atoms, didn't converge there. At the same structures, 94 r²SCAN barriers, none of them O₂'s, differed in VASP by 0.05 eV (root mean square; 4% of their mean), and the oxide ion's by 9%. Against the RPA at the same structures, 131 barriers of F, Cl, N₂ and the oxide ion differed by 8% in r²SCAN, 4% in HSE06, 5% in DD-PBE0 and 14% in HISS (root mean squares, over their mean of 1.3 eV). These defects' prefactors weren't tested, and nor was the harmonic approximation.", "lab_check": "We know of no measured barrier or rate that is surely this defect's, so these values are unchecked.", "cell": {"atoms": "In24 Ga24 Zn24 O96", "side_Å": 13.14, "film's_density_g/cm³": 5.53}, "site": "cell 7, site 136, an O that was chosen at random, apart from its cell's others", "charges": [{"charge": "−1", "start": {"it_is": "a chloride ion", "its_anions": [{"atom": "Cl", "its_metals_(and_how_many_O_each_has)": "In at 2.56 Å (5 O), In at 2.71 Å (5 O)", "Bader_charge_e": -0.66}]}, "search": "21 relaxations at neighbouring places, 22 NEBs and 17 saddles, some of which may be the same", "hops": [{"hop": "Cl moves to another place", "its_move_Å": 3.61, "its_metals": {"kept": "none", "lost": "In2", "gained": "Zn"}, "saddles_on_the_way": 1, "film's_change": {"furthest_move": "Cl by 3.61 Å", "move_over_0.5_Å": "1 Cl, 3 O, 3 Zn and 1 Ga", "bonds_broken": "1 Ga–O and 3 Zn–O", "bonds_made": "1 Ga–O and 3 Zn–O"}, "saddle": {"its_unstable_mode_moves_most": "Cl", "its_anions": [{"atom": "Cl", "its_metals_(and_how_many_O_each_has)": "Zn at 2.61 Å (4 O), In at 2.91 Å (5 O)", "Bader_charge_e": -0.72}], "atoms_within_3.5_Å_of_the_moving_Cl_xyz": "Cl 0.00 0.00 0.00; Zn 0.78 1.92 1.58; In -2.79 0.84 -0.09; O -0.14 0.87 2.78; Zn -0.19 -1.06 2.83; Zn -1.99 -2.29 0.37; O -0.14 0.43 -3.02; O -2.87 -1.03 -0.87; O -2.84 0.00 1.88; Ga 0.03 -1.31 -3.16; O -2.11 2.54 0.91; O 1.60 -1.90 -2.37; O 3.09 -1.54 -0.04; O 2.56 2.17 0.82; O -0.35 -3.44 -0.25", "imaginary_wavenumber_cm⁻¹": 52}, "end": {"it_is": "a chloride ion", "its_anions": [{"atom": "Cl", "its_metals_(and_how_many_O_each_has)": "Zn at 2.30 Å (3 O)", "Bader_charge_e": -0.69}]}, "end_over_the_start_eV": {"r²SCAN": 0.29, "HSE06": 0.41, "DD-PBE0": 0.47, "HISS": 0.57, "HSE06, relaxed": 0.41}, "barrier_eV": {"r²SCAN": 0.79, "HSE06": 0.86, "DD-PBE0": 0.88, "HISS": 0.92, "HSE06, relaxed": 0.85}, "barrier's_range_across_methods": {"eV": 0.13, "percent_of_their_mean": 15}, "zero-point_change_eV": -0.03, "rates": {"100 °C": {"prefactor_THz": 230.0, "log10_of_the_rate_per_second": {"r²SCAN": 3.7, "HSE06": 2.7, "DD-PBE0": 2.5, "HISS": 1.9, "HSE06, relaxed": 2.9}, "range_in_decades": 1.8}, "250 °C": {"prefactor_THz": 230.0, "log10_of_the_rate_per_second": {"r²SCAN": 6.7, "HSE06": 6.1, "DD-PBE0": 5.9, "HISS": 5.5, "HSE06, relaxed": 6.1}, "range_in_decades": 1.3}, "400 °C": {"prefactor_THz": 230.0, "log10_of_the_rate_per_second": {"r²SCAN": 8.4, "HSE06": 7.9, "DD-PBE0": 7.8, "HISS": 7.4, "HSE06, relaxed": 8.0}, "range_in_decades": 1.0}}}, {"hop": "Cl moves to another place", "its_move_Å": 4.1, "its_metals": {"kept": "In", "lost": "In", "gained": "Zn2"}, "saddles_on_the_way": 3, "film's_change": {"furthest_move": "Cl by 4.10 Å", "move_over_0.5_Å": "1 Cl, 6 O, 3 Zn and 1 Ga", "bonds_broken": "1 In–O, 2 Ga–O and 4 Zn–O", "bonds_made": "3 In–O and 2 Zn–O"}, "saddle": {"its_unstable_mode_moves_most": "Cl", "its_anions": [{"atom": "Cl", "its_metals_(and_how_many_O_each_has)": "Zn at 2.40 Å (3 O), In at 2.48 Å (4 O)", "Bader_charge_e": -0.63}], "atoms_within_3.5_Å_of_the_moving_Cl_xyz": "Cl 0.00 0.00 0.00; Zn 0.97 0.75 -2.06; In 0.11 0.28 2.46; O -1.61 -2.06 0.80; O -1.00 1.16 -2.29; O 1.81 1.23 1.83; Ga -0.68 -2.84 -0.55; O -0.58 -2.05 -2.21; Zn -1.98 -0.66 -2.38; O 1.89 2.28 -1.19; Zn -1.47 2.69 -1.05; Zn -3.16 -0.96 0.65; O 0.79 -3.38 0.35", "imaginary_wavenumber_cm⁻¹": 74}, "end": {"it_is": "a chloride ion", "its_anions": [{"atom": "Cl", "its_metals_(and_how_many_O_each_has)": "Zn at 2.31 Å (4 O), In at 2.52 Å (5 O), Zn at 2.84 Å (4 O)", "Bader_charge_e": -0.67}]}, "end_over_the_start_eV": {"r²SCAN": 0.63, "HSE06": 0.76, "DD-PBE0": 0.8, "HISS": 0.88, "HSE06, relaxed": 0.76}, "barrier_eV": {"r²SCAN": 1.6, "HSE06": 1.67, "DD-PBE0": 1.68, "HISS": 1.69, "HSE06, relaxed": 1.67}, "barrier's_range_across_methods": {"eV": 0.09, "percent_of_their_mean": 5}, "zero-point_change_eV": 0.01, "rates": {"100 °C": {"prefactor_THz": 5.5, "log10_of_the_rate_per_second": {"r²SCAN": -8.8, "HSE06": -9.8, "DD-PBE0": -9.9, "HISS": -10.1, "HSE06, relaxed": -9.8}, "range_in_decades": 1.2}, "250 °C": {"prefactor_THz": 6.2, "log10_of_the_rate_per_second": {"r²SCAN": -2.6, "HSE06": -3.3, "DD-PBE0": -3.4, "HISS": -3.5, "HSE06, relaxed": -3.3}, "range_in_decades": 0.9}, "400 °C": {"prefactor_THz": 6.5, "log10_of_the_rate_per_second": {"r²SCAN": 0.9, "HSE06": 0.3, "DD-PBE0": 0.2, "HISS": 0.2, "HSE06, relaxed": 0.3}, "range_in_decades": 0.7}}}], "barriers_of_the_other_hops_that_were_found,_in_r²SCAN_at_the_lower_cutoff_eV": [1.77, 1.87, 2.44, 2.45]}], "note_on_the_runs": "A run of rough relaxations has up to four, with the time of all and the steps of the longest.", "run_times": ["rough r²SCAN relaxations of a search, in our DFT code, 6 runs (169 atoms): 206 to 1,516 s each on 4 vCPUs (AMD EPYC, Intel Xeon).", "rough r²SCAN bands, with their saddles and descents, in our DFT code, 22 runs (169 atoms): 236 to 3,606 s each on 4 vCPUs (AMD EPYC, AMD EPYC 9755, Intel Xeon).", "r²SCAN saddle search and single point, in our DFT code, 2 runs (169 atoms): 210 to 502 s each on 8 vCPUs (AMD EPYC, Intel Xeon).", "single points in HSE06, DD-PBE0, HISS, with the search for lower states, in our DFT code, 4 runs (169 atoms): 41 to 48 s each on one H100.", "HSE06 saddle search and single point, in our DFT code, 2 runs (169 atoms): 31 to 37 s each on one H100.", "r²SCAN relaxation and single point, in our DFT code, 2 runs (169 atoms): 178 to 518 s each on 8 vCPUs (AMD EPYC, Intel Xeon).", "HSE06 relaxation and single point, in our DFT code, 2 runs (169 atoms): 24 to 26 s each on one H100.", "the whole cell's rough r²SCAN force constants, by finite differences, in our DFT code, 3 runs (169 atoms): 195 to 237 s each on one H100."]}